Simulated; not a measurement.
{"formula": "Ti6SiTe2", "space_group": "P-62m", "property": "orbital make-up of the electronic states", "method": {"name": "r²SCAN, with Löwdin's projections of the states", "program": "our DFT code", "known_error": "In our tests on 61 crystals, our DFT code and VASP agreed within 0.05 eV on a centre and 1 point on a share nine times in ten, but another choice of orbitals often changes a share by 10 to 60% of itself, and typically moves a centre by 0.1 eV, or by 0.3 for an early metal's d and 0.7 for a metal's p."}, "notes": ["Our DFT code projects the states on free atoms' orbitals, made orthogonal by Löwdin's method, and our own script averages over energy, so counts and shares are approximate.", "A shell's centre is the mean energy of the middle 80% of its filled states, over all its element's atoms, and its marks are the means around their 10% and 90% points. Its count includes its share of the bonds, so a formally empty shell has one too.", "Energies are from the Fermi level, and states are counted down to −17 eV. A shell may have gaps between its marks, so its centre is a mean and needn't be a level. Weight in a distant band can pull a mark far out, and the centre too.", "Densities of states are of both spins, and are converged to about 5%, except beside narrow peaks and in dips. Those at the Fermi level are averaged over about 0.1 eV, so beside a steep edge they take in its tail.", "The rest of the states lies in shells that aren't named, such as most elements' outer s, or in no orbital, as between the atoms. Most metals' empty p shells aren't projected on, so their neighbours' counts and shares take in part of that weight.", "These states are calculated without spin–orbit coupling, which would split Te 5p."], "caution": "The crystal's structure or ground state is in some doubt; see the notes after the results.", "values": {"filled_shells": {"Ti 3d": {"electrons_per_atom": 3.1, "centre_eV": -1.62, "lower_mark_eV": -5.0, "upper_mark_eV": -0.2}, "Si 3p": {"electrons_per_atom": 3.2, "centre_eV": -3.28, "lower_mark_eV": -4.5, "upper_mark_eV": -2.2}, "Te 5s": {"electrons_per_atom": 1.6, "centre_eV": -13.35, "lower_mark_eV": -13.9, "upper_mark_eV": -11.6}, "Te 5p": {"electrons_per_atom": 4.4, "centre_eV": -5.23, "lower_mark_eV": -6.6, "upper_mark_eV": -3.3}}, "states_at_the_fermi_level_per_eV_per_atom": 0.67, "mean_states_per_eV_per_atom_in_ranges_from_the_fermi_level": {"−1.5 to 0 eV": 0.95, "−0.3 to 0 eV": 0.96, "0 to 0.3 eV": 0.62, "0 to 1.5 eV": 1.05}, "shares_at_the_fermi_level_percent": {"Ti 3d": 91, "Te 5p": 2, "Si 3p": 1, "the rest": 7}, "states_at_the_fermi_level_per_eV_per_atom_of_its_element": {"Ti 3d": 0.91, "Si 3p": 0.06, "Te 5s": 0.004, "Te 5p": 0.047}}, "structure": {"cell": {"a": 7.101, "c": 3.668}, "sites": [["Ti", "3f", 0.3776, 0, 0], ["Ti", "3g", 0.7606, 0, 0.5], ["Si", "1a", 0, 0, 0], ["Te", "2d", "1/3", "2/3", 0.5]], "relaxed_in": "r²SCAN", "starting_structure": "a guess, made by putting other elements into another crystal's structure, and relaxing or resizing it with learned potentials"}, "ground_state": {"method": "r²SCAN", "program": "our DFT code", "energy_above_hull_meV_per_atom": 33, "magnetic_order": "ferromagnetic"}, "notes_on_the_results": {"notes": ["Within 1.5 eV of the Fermi level the density of states, per eV and atom and averaged over about 0.1 eV, is highest (1.73) at the upper end of that range. Within 1.5 eV of the Fermi level it is lowest (0.47) at −0.50 eV.", "The remaining notes are on the crystal's structure and ground state.", "DFT often gives a metal weak moments that the real one lacks, so this one's may not be real."]}, "run_times": {"this_property": ["Our DFT code, r²SCAN single point with density of states (9 atoms, 360 k-points, 2,178-point k-mesh for the density of states, spin-polarised): 51 s on 16 vCPUs (AMD EPYC)."]}}